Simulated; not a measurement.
{"formula": "Y7Co2Se2", "space_group": "Imm2", "property": "orbital make-up of the electronic states", "method": {"name": "r²SCAN, with Löwdin's projections of the states", "program": "our DFT code", "known_error": "In our tests on 61 crystals, our DFT code and VASP agreed within 0.05 eV on a centre and 1 point on a share nine times in ten, but another choice of orbitals often changes a share by 10 to 60% of itself, and typically moves a centre by 0.1 eV, or by 0.3 for an early metal's d and 0.7 for a metal's p."}, "notes": ["Our DFT code projects the states on free atoms' orbitals, made orthogonal by Löwdin's method, and our own script averages over energy, so counts and shares are approximate.", "A shell's centre is the mean energy of the middle 80% of its filled states, over all its element's atoms, and its marks are the means around their 10% and 90% points. Its count includes its share of the bonds, so a formally empty shell has one too.", "Energies are from the Fermi level, and states are counted down to −12 eV, or −17 for Y 4d and Se 4p. A shell may have gaps between its marks, so its centre is a mean and needn't be a level. Weight in a distant band can pull a mark far out, and the centre too.", "Densities of states are of both spins, and are converged to about 5%, except beside narrow peaks and in dips. Those at the Fermi level are averaged over about 0.1 eV, so beside a steep edge they take in its tail.", "The rest of the states lies in shells that aren't named, such as most elements' outer s, or in no orbital, as between the atoms. Most metals' empty p shells aren't projected on, so their neighbours' counts and shares take in part of that weight.", "The d shell of Y is wide enough to take in part of the neighbours' states, so its weight in the filled states and at the Fermi level can be too high.", "These states are calculated without spin–orbit coupling, which would split Se 4p.", "The remaining notes are on the crystal's structure and ground state.", "r²SCAN can give a metal moments that are too large, or that the real one lacks, and can choose the wrong order."], "values": {"filled_shells": {"Y 4d": {"electrons_per_atom": 2.1, "centre_eV": -1.67, "lower_mark_eV": -4.8, "upper_mark_eV": -0.3}, "Co 3d": {"electrons_per_atom": 7.8, "centre_eV": -1.93, "lower_mark_eV": -2.8, "upper_mark_eV": -1.0}, "Se 4p": {"electrons_per_atom": 4.7, "centre_eV": -4.57, "lower_mark_eV": -5.5, "upper_mark_eV": -2.8}}, "states_at_the_fermi_level_per_eV_per_atom": 0.58, "mean_states_per_eV_per_atom_in_ranges_from_the_fermi_level": {"−1.5 to 0 eV": 1.0, "−0.3 to 0 eV": 0.62, "0 to 0.3 eV": 0.56, "0 to 1.5 eV": 0.88}, "shares_at_the_fermi_level_percent": {"Y 4d": 73, "Co 3d": 9, "Se 4p": 1, "the rest": 17}, "states_at_the_fermi_level_per_eV_per_atom_of_its_element": {"Y 4d": 0.66, "Co 3d": 0.3, "Se 4p": 0.044}}, "structure": {"cell": {"a": 3.786, "b": 15.473, "c": 9.356}, "sites": [["Y", "2a", 0, 0, 0], ["Y", "4d", 0, 0.1226, 0.4017], ["Y", "4d", 0, 0.3126, 0.609], ["Y", "4d", 0, 0.3641, 0.2515], ["Co", "4d", 0, 0.2415, 0.9007], ["Se", "2a", 0, 0, 0.6514], ["Se", "2b", 0, 0.5, 0.7481]], "relaxed_in": "r²SCAN", "starting_structure": "a guess, made by putting other elements into a known structure and scaling its cell"}, "ground_state": {"method": "r²SCAN", "program": "our DFT code", "energy_above_hull_meV_per_atom": 32, "magnetic_order": "antiferromagnetic"}, "notes_on_the_results": {"notes": ["Within 1.5 eV of the Fermi level the density of states, per eV and atom and averaged over about 0.1 eV, is highest (1.73) at −1.40 eV. It stays above half of that from −1.73 to −0.88 eV, which reaches beyond those 1.5 eV. Within 1.5 eV of the Fermi level it is lowest (0.51) at +0.10 eV."]}, "run_times": {"this_property": ["Our DFT code, r²SCAN single point with density of states, 2 runs (11 atoms, 10×10×10 k-mesh, 19×19×19 k-mesh for the density of states, spin-polarised): 25 to 29 min each on 32 vCPUs (Intel Xeon)."]}}